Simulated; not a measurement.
{"series": "Ordered monolayers: R = dodecyl; bare Ni(111); 3.21 molecules per nm²", "what_changes": "the head", "about": "These values are gathered from the members' own records, and the series may have further members that aren't given here. A pair of members is compared in the methods that have both. The methods disagree on it if two put it in opposite orders, each by more than any stated margin, and it's otherwise too close to tell if one is within that margin. Signs are counted likewise. A percentage is null where the mean size is within the margin. Agreement between methods doesn't show that they're right.", "quantities": [{"quantity": "the energy of the equation, per molecule, in eV", "methods_and_checks": ["Plane-wave PAW DFT in VASP 6.6.1, at 0 K with no vibrations. rev-vdW-DF2 relaxed the structures, and r²SCAN+rVV10, optB88-vdW and BEEF-vdW are single points on those. These calculations missed our marks against measured monolayers, as their changes of work function are off by 69 to 87%, mostly too negative, and their energies are unchecked. A second, harder search of 55 random layers found a packing over 0.1 eV lower for 3 of them, by up to 0.3 eV (16%). It moved their changes of work function, which depend strongly on the packing, by about 0.14 eV (12%) on average, and by up to 1.6 eV."], "members": [{"member": "R–PO(OH)₂ → RPO₃* + H₂", "rev-vdW-DF2": -1.66, "r²SCAN+rVV10": -2.2, "optB88-vdW": -2.17, "BEEF-vdW": -1.05}, {"member": "R–PO(OH)₂ → RPO₃H* + ½ H₂", "rev-vdW-DF2": -2.36, "r²SCAN+rVV10": -2.75, "optB88-vdW": -2.89, "BEEF-vdW": -1.79}, {"member": "R–SO₃H → RSO₃* + ½ H₂", "rev-vdW-DF2": -1.98, "r²SCAN+rVV10": -2.42, "optB88-vdW": -2.53, "BEEF-vdW": -1.41}], "agreement": {"margin": 0.1, "all methods": {"on_each_member's_sign": {"agree": 3, "disagree": 0}, "on_each_pair's_order": {"agree": 3, "disagree": 0}}, "r²SCAN+rVV10 against rev-vdW-DF2": {"on_each_member's_sign": {"agree": 3, "disagree": 0}, "on_each_pair's_order": {"agree": 3, "disagree": 0}, "mean_difference": -0.457, "mean_absolute_difference_as_percent_of_the_mean_size": 22.8, "mean_absolute_difference_in_changes_between_members_as_percent_of_their_mean_size": 21.4}, "optB88-vdW against rev-vdW-DF2": {"on_each_member's_sign": {"agree": 3, "disagree": 0}, "on_each_pair's_order": {"agree": 3, "disagree": 0}, "mean_difference": -0.53, "mean_absolute_difference_as_percent_of_the_mean_size": 26.5, "mean_absolute_difference_in_changes_between_members_as_percent_of_their_mean_size": 5.7}, "BEEF-vdW against rev-vdW-DF2": {"on_each_member's_sign": {"agree": 3, "disagree": 0}, "on_each_pair's_order": {"agree": 3, "disagree": 0}, "mean_difference": 0.583, "mean_absolute_difference_as_percent_of_the_mean_size": 29.2, "mean_absolute_difference_in_changes_between_members_as_percent_of_their_mean_size": 5.7}}}, {"quantity": "the change of work function, in eV", "methods_and_checks": ["Plane-wave PAW DFT in VASP 6.6.1, at 0 K with no vibrations. rev-vdW-DF2 relaxed the structures, and r²SCAN+rVV10, optB88-vdW and BEEF-vdW are single points on those. These calculations missed our marks against measured monolayers, as their changes of work function are off by 69 to 87%, mostly too negative, and their energies are unchecked. A second, harder search of 55 random layers found a packing over 0.1 eV lower for 3 of them, by up to 0.3 eV (16%). It moved their changes of work function, which depend strongly on the packing, by about 0.14 eV (12%) on average, and by up to 1.6 eV."], "members": [{"member": "R–PO(OH)₂ → RPO₃* + H₂", "rev-vdW-DF2": -0.93, "r²SCAN+rVV10": -0.73, "optB88-vdW": -0.85, "BEEF-vdW": -0.71}, {"member": "R–PO(OH)₂ → RPO₃H* + ½ H₂", "rev-vdW-DF2": -0.96, "r²SCAN+rVV10": -0.91, "optB88-vdW": -0.92, "BEEF-vdW": -0.81}, {"member": "R–SO₃H → RSO₃* + ½ H₂", "rev-vdW-DF2": 0.05, "r²SCAN+rVV10": 0.16, "optB88-vdW": 0.12, "BEEF-vdW": 0.23}], "agreement": {"margin": 0.3, "all methods": {"on_each_member's_sign": {"agree": 2, "disagree": 0, "too_close_to_tell": 1}, "on_each_pair's_order": {"agree": 2, "disagree": 0, "too_close_to_tell": 1}}, "r²SCAN+rVV10 against rev-vdW-DF2": {"on_each_member's_sign": {"agree": 2, "disagree": 0, "too_close_to_tell": 1}, "on_each_pair's_order": {"agree": 2, "disagree": 0, "too_close_to_tell": 1}, "mean_difference": 0.12, "mean_absolute_difference_as_percent_of_the_mean_size": 18.6, "mean_absolute_difference_in_changes_between_members_as_percent_of_their_mean_size": 14.9}, "optB88-vdW against rev-vdW-DF2": {"on_each_member's_sign": {"agree": 2, "disagree": 0, "too_close_to_tell": 1}, "on_each_pair's_order": {"agree": 2, "disagree": 0, "too_close_to_tell": 1}, "mean_difference": 0.0633, "mean_absolute_difference_as_percent_of_the_mean_size": 9.8, "mean_absolute_difference_in_changes_between_members_as_percent_of_their_mean_size": 4.0}, "BEEF-vdW against rev-vdW-DF2": {"on_each_member's_sign": {"agree": 2, "disagree": 0, "too_close_to_tell": 1}, "on_each_pair's_order": {"agree": 2, "disagree": 0, "too_close_to_tell": 1}, "mean_difference": 0.183, "mean_absolute_difference_as_percent_of_the_mean_size": 28.4, "mean_absolute_difference_in_changes_between_members_as_percent_of_their_mean_size": 6.9}}}]}